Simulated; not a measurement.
{"material": "Pm-3m NbRh₃(110) on F-43m BeTe(110)", "family": "metals on semiconductors and insulators", "design": {"substrate": "BeTe", "film": "NbRh3", "fit": 1}, "method": "One abrupt interface between two stoichiometric slabs in vacuum, at 0 K, with the film strained to the substrate. Indices are on the axes of each space group's standard setting. Each crystal was relaxed beforehand in r²SCAN+rVV10 in VASP. The learned potential PET-MAD ranked its faces and endings, and with D3 chose the arrangement, and but for magnetic metals and some other magnets set the film's thinning and inner displacements and each slab's far face, which DFT holds as they are. r²SCAN+rVV10 in our DFT code (PAW, 480 eV, dipole correction) relaxed up to 6 Å on each side of the interface, and the same atoms of each slab alone, for up to three pairs of endings. The values are those of the pair with the highest work of separation less the cost of its two cuts, which is the potential's less what the bare slabs gain in DFT. Band edges are those of the unstrained bulk crystals in HSE06, plus any spin–orbit shift from r²SCAN in VASP, lined up by the atoms' potentials in each slab's middle, and followed to the interface along any field there.", "check_against_measurements": {"summary": "The barriers were compared with published measurements on 249 pairs, whatever face was measured and with a pair's two barriers related by its measured gap, and were 0.45 eV off for electrons and 0.53 for holes (root mean square), with the largest misses on wide gaps. Their differences between two substrates under one metal beat predicting none, though for electrons only narrowly without the gaps of over 5 eV, but those between two metals on one substrate didn't: they were 0.44 eV off against 0.38, though 70% of those measured at 0.2 eV or more had the right sign. The works were compared with those of 62 pairs, mostly from liquid drops on ceramics or glass and then raised by 28% (the median by which the solid metals' calculated surface energies exceed their liquids' measured surface tensions), and were 0.76 J/m² too high on average, most of all on nitrides, SiC and diamond, and their differences were worse than predicting none (1.04 against 0.54 J/m²). The dipole is unchecked. Where two metals' barriers were calculated to differ by 0.65 eV or more, the measured difference was typically a third of that, so a ranking of metals is the calculation's, and may not hold in real contacts. The 25 electron barriers that were calculated at 0.6 eV or less, with 1.5 eV or more for holes, were 0.5 eV too low on average. About a fifth of the library was added after this comparison: most of its magnets, ordered alloys and semimetals, every crystal of over 24 atoms, and those with Pr, Nd or a noble gas. Eleven electron barriers with those metals, seven of them Cr's, were then 0.77 eV off, or 0.43 without Cr on BN, which was 2.2 eV too low. Three more were stopped unfinished.", "properties": {"electron barrier": {"bar": "missed, with an error in a change of substrate of 0.63 eV, against a bar of 0.40 and 1.31 for predicting no change", "least_change_taken_as_resolved": "0.65 eV"}, "hole barrier": {"bar": "missed, with an error in a change of substrate of 0.80 eV, against a bar of 0.40 and 1.71 for predicting no change", "least_change_taken_as_resolved": "0.8 eV"}}, "failed": {"a barrier's change between two metals on one substrate": "an error of 0.44 eV, against a bar of 0.40 and 0.38 for predicting no change", "work of separation": "an error in a change of 1.04 J/m², against a bar of 0.45 and 0.54 for predicting no change"}}, "known_limit": "Against measurements of liquid metals on crystals with a gap, this method's works of separation did worse than predicting no change. They are those of ideal, clean faces, and can be many times the measured ones, above all on diamond, SiC and nitrides. Our DFT code often warns that a k-mesh, which is shifted off Γ, lacks the crystal's symmetry. For 107 bulk crystals with that warning, the HSE06 gaps were within 0.1 eV of VASP's. Its effect on the slabs is untested.", "warnings": ["Nothing tests how far the two crystals would react in time, or whether this interface could be grown. Other faces, endings or oxygen contents can give very different values."], "caution": "Some of these results are doubtful; see the notes after them.", "substrate": {"formula": "BeTe", "space_group": "F-43m", "lattice_lengths_A": [5.645, 5.645, 5.645], "face": "(110)", "cells_in_the_ending": 1, "outer_planes_before_relaxing": "BeTe, BeTe at 2.0 Å", "on_the_relaxed_bare_face": "each element's outermost atom lies at a depth of 0.0 Å for Te and 0.6 Å for Be", "hse06_gap_eV": 2.38, "r2scan_rvv10_gap_without_spin_orbit_coupling_eV": 2.3, "spin_orbit_coupling_included": true, "bare_ionisation_energy_eV": 5.41, "bare_electron_affinity_eV": 3.03}, "film": {"formula": "NbRh3", "space_group": "Pm-3m", "lattice_lengths_A": [3.86, 3.86, 3.86], "face": "(110)", "cells_in_the_ending": 1, "outer_planes_before_relaxing": "Rh, NbRh at 1.4 Å, Rh₂ at 2.7 Å (the cut goes through a plane of Rh₂, and leaves it partly filled, with Rh)", "on_the_relaxed_bare_face": "each element's outermost atom lies at a depth of 0.0 Å for Rh and 1.2 Å for Nb", "note": "The lattice lengths are the unstrained crystal's, and the bare levels the strained film's.", "bare_work_function_eV": 4.18}, "fit": "1 cell of NbRh₃(110) on 1 of BeTe(110), with [001] along [1-10], in 22.5 Å² and 40 atoms; the film is strained by +3.4% and +3.4% in the plane and −1.9% along its normal", "values": {"electron_barrier_eV": 1.73, "hole_barrier_eV": 0.65, "work_of_separation_J_per_m2": 2.74, "shortest_distance_across_A": 2.15, "interface_dipole_eV": -0.58}, "standard_errors": {}, "definitions": {"electron_barrier_eV": "The substrate's conduction edge less the Fermi level.", "hole_barrier_eV": "The Fermi level less the substrate's valence edge.", "work_of_separation_J_per_m2": "The energy to part the interface into two relaxed slabs, with the film still strained.", "shortest_distance_across_A": "The shortest distance between an atom of the substrate and one of the film.", "interface_dipole_eV": "How far joining raises the film's levels against the substrate's, from where a common vacuum level puts them."}, "search": ["the learned potential PET-MAD, with D3's dispersion, relaxed 32 placings of 3 pairs of endings, and has a work of separation of 2.90 J/m² for this one", "BeTe ends, before relaxing and in one cell of its face, in BeTe, BeTe at 2.0 Å", "NbRh₃ ends, before relaxing and in one cell of its face, in Rh, NbRh at 1.4 Å, Rh₂ at 2.7 Å (the cut goes through a plane of Rh₂, and leaves it partly filled, with Rh)"], "other_endings": ["in the same DFT with NbRh₃ ending in Rh₂, NbRh at 1.4 Å, Rh₂ at 2.7 Å, which ranks 0.16 J/m² behind: electron barrier 1.54 eV, hole barrier 0.84 eV, dipole −0.23 eV and work of separation 2.30 J/m², with a bare work function of 4.35 eV for NbRh₃ and Rh–Be nearest across (its joined cell's furthest atom, of Be, moved 1.56 Å; less sure, for a rearranged joined cell)", "in the same DFT with NbRh₃ ending in NbRh, Rh₂ at 1.4 Å, NbRh at 2.7 Å, which ranks 0.45 J/m² behind: electron barrier 1.19 eV, hole barrier 1.19 eV, dipole −0.11 eV and work of separation 2.01 J/m², with a bare work function of 4.11 eV for NbRh₃ and Rh–Be nearest across (its joined cell's furthest atom, of Be, moved 1.23 Å; less sure, for a rearranged joined cell)"], "bonding": "shortest distance across 2.15 Å (Rh–Be, the film's atom first); contacts within 1.17 times their covalent radii and 0.7 Å of both atoms' shortest: Rh–Be 17.8 per nm² at 2.15–2.34 Å, Nb–Te 4.4 per nm² at 2.78 Å, Rh–Te 13.3 per nm² at 2.82–2.87 Å", "structure": {"cell_A": [[3.992, 0.0, 0.0], [0.0, 5.645, 0.0], [0.0, 0.0, 46.08]], "symbols": "Be Te Be Te Be Te Be Te Be Te Be Te Be Te Be Te Be Te Be Te Rh Nb Rh Rh Rh Nb Rh Rh Rh Nb Rh Rh Rh Nb Rh Rh Rh Nb Rh Rh", "substrate_atoms": 20, "positions_from_the_learned_potential_A": [[2.0, 2.41, 7.62], [0.01, 1.3, 6.98], [0.0, 0.01, 9.06], [2.0, 4.24, 9.14], [2.0, 2.81, 11.13], [0.0, 1.4, 11.11], [0.0, 0.0, 13.1], [2.0, 4.23, 13.1], [2.0, 2.82, 15.1], [0.0, 1.41, 15.1], [0.0, 0.0, 17.1], [2.0, 4.23, 17.1], [2.0, 2.82, 19.09], [0.0, 1.41, 19.09], [3.99, 5.64, 21.11], [2.0, 4.26, 21.04], [2.01, 2.69, 22.83], [0.02, 1.36, 23.14], [3.75, 4.96, 26.48], [2.09, 3.93, 25.03], [3.69, 1.88, 39.1], [1.69, 2.75, 37.85], [1.7, 5.62, 37.88], [3.69, 4.14, 36.69], [3.69, 1.28, 36.6], [1.69, 5.52, 35.33], [1.69, 2.71, 35.27], [3.69, 1.29, 33.95], [3.69, 4.11, 33.96], [1.69, 2.7, 32.63], [1.69, 5.53, 32.63], [3.69, 4.12, 31.31], [3.69, 1.28, 31.29], [1.69, 5.52, 29.94], [1.7, 2.73, 30.0], [3.69, 1.31, 28.6], [3.7, 4.12, 28.61], [1.67, 2.62, 27.41], [1.71, 5.6, 27.22], [3.72, 1.58, 25.97]], "relaxed_positions_A": [[2.0, 2.41, 7.62], [0.01, 1.3, 6.98], [0.0, 0.01, 9.06], [2.0, 4.24, 9.14], [2.0, 2.81, 11.13], [0.0, 1.4, 11.11], [0.0, 0.0, 13.1], [2.0, 4.23, 13.1], [2.0, 2.82, 15.1], [0.0, 1.41, 15.1], [0.0, 0.0, 17.1], [2.0, 4.23, 17.1], [2.0, 2.82, 19.09], [0.0, 1.41, 19.09], [3.99, 5.63, 21.1], [2.0, 4.25, 21.04], [2.02, 2.68, 22.84], [0.03, 1.36, 23.15], [3.74, 5.05, 26.51], [2.23, 3.9, 25.05], [3.67, 1.87, 39.15], [1.67, 2.74, 37.9], [1.67, 5.62, 37.93], [3.67, 4.13, 36.74], [3.67, 1.28, 36.65], [1.67, 5.51, 35.38], [1.67, 2.7, 35.32], [3.67, 1.29, 34.0], [3.67, 4.11, 34.01], [1.67, 2.7, 32.68], [1.67, 5.52, 32.68], [3.67, 4.12, 31.35], [3.67, 1.28, 31.33], [1.66, 5.52, 29.99], [1.68, 2.74, 30.02], [3.68, 1.36, 28.64], [3.67, 4.14, 28.66], [1.62, 2.63, 27.44], [1.68, 5.61, 27.27], [3.69, 1.68, 25.98]], "largest_force_eV_per_A": 0.03}, "notes_on_the_results": {"warnings": ["The joined cell has rearranged, moving an atom of Be in BeTe by 1.6 Å, and another search could end elsewhere."]}, "run_times": ["structure search with the learned potential PET-MAD and D3 (40 atoms): 104 s on 16 vCPUs (AMD EPYC).", "r²SCAN+rVV10 potentials and edges of a bulk crystal in our DFT code (2 atoms): 4 s on 16 vCPUs (AMD EPYC).", "HSE06 band edges of a bulk crystal in our DFT code (2 atoms): 6 s on 16 vCPUs (Intel Xeon).", "r²SCAN+rVV10 relaxation of a slab in our DFT code, 7 runs (20 to 40 atoms): 22 to 82 s each on 16 vCPUs (AMD EPYC, Intel Xeon).", "r²SCAN+rVV10 single point of a slab in our DFT code, 7 runs (20 to 40 atoms): 17 to 101 s each on 16 vCPUs (AMD EPYC, Intel Xeon)."]}